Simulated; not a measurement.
{"series": "Single impacts of Ar at 5 eV on graphite(0001), aimed at point 6 of an evenly scattered sequence", "what_changes": "the angle from the normal", "about": "These values are gathered from the members' own records, and the series may have further members that aren't given here. A pair of members is compared in the methods that have both. The methods disagree on it if two put it in opposite orders, each by more than any stated margin, and it's otherwise too close to tell if one is within that margin. Signs are counted likewise. A percentage is null where the mean size is within the margin. Agreement between methods doesn't show that they're right.", "quantities": [{"quantity": "the share of its energy that the projectile takes away, in %", "methods_and_checks": ["Each value is from one trajectory of a neutral atom into a slab at rest, by Born–Oppenheimer dynamics in VASP in the functional that is named. In r²SCAN this method passed our check against measured scattering and trapping of noble gases on graphite, which doesn't test damage or sputtering. The periodic cells are small, which can change what leaves and the damage. Such cells were tested against much larger ones with Ar, on a learned potential. Where either cell lost an atom off its top, both lost as many in about 70%. The counts of broken bonds differed by 28% of their mean. Bonds are judged by distance."], "members": [{"member": "45°", "note": "In r²SCAN: The Ar is reflected, and keeps 2.70 eV (53.9% of its energy). Nothing else leaves within 229 fs. No bond is left broken or new. Its own record lists a doubt.", "r²SCAN": 53.9}, {"member": "60°", "note": "In r²SCAN: The Ar is reflected, and keeps 3.79 eV (75.8% of its energy). Nothing else leaves within 239 fs. No bond is left broken or new. Its own record lists a doubt.", "r²SCAN": 75.8}]}, {"quantity": "the projectile's greatest depth beneath the host's highest atom, in Å", "methods_and_checks": ["Each value is from one trajectory of a neutral atom into a slab at rest, by Born–Oppenheimer dynamics in VASP in the functional that is named. In r²SCAN this method passed our check against measured scattering and trapping of noble gases on graphite, which doesn't test damage or sputtering."], "members": [{"member": "45°", "note": "Its own record lists a doubt.", "r²SCAN": -2.01}, {"member": "60°", "note": "Its own record lists a doubt.", "r²SCAN": -2.26}]}, {"quantity": "the greatest kinetic energy of any of the slab's atoms, in eV", "methods_and_checks": ["Each value is from one trajectory of a neutral atom into a slab at rest, by Born–Oppenheimer dynamics in VASP in the functional that is named. In r²SCAN this method passed our check against measured scattering and trapping of noble gases on graphite, which doesn't test damage or sputtering."], "members": [{"member": "45°", "note": "Its own record lists a doubt.", "r²SCAN": 0.43}, {"member": "60°", "note": "Its own record lists a doubt.", "r²SCAN": 0.24}]}, {"quantity": "the potential energy at the step with the greatest force on the projectile, in eV", "methods_and_checks": ["Single points in VASP on structures from one r²SCAN trajectory for each member, counted from the slab at rest and the projectile far away. All the methods share those structures, and what an impact leaves is partly chance, so their agreement doesn't make a jump between members a trend. No such energy has been checked against a measurement."], "members": [{"member": "45°", "note": "Its own record lists a doubt.", "r²SCAN": 1.71, "r²SCAN+rVV10": 1.58, "PBEsol": 1.56, "RPBE": 1.99}, {"member": "60°", "note": "Its own record lists a doubt.", "r²SCAN": 0.95, "r²SCAN+rVV10": 0.86, "PBEsol": 0.89, "RPBE": 1.12}], "agreement": {"margin": 0.2, "all methods": {"on_each_member's_sign": {"agree": 2, "disagree": 0}, "on_each_pair's_order": {"agree": 1, "disagree": 0}}, "r²SCAN+rVV10 against r²SCAN": {"on_each_member's_sign": {"agree": 2, "disagree": 0}, "on_each_pair's_order": {"agree": 1, "disagree": 0}, "mean_difference": -0.11, "mean_absolute_difference_as_percent_of_the_mean_size": 8.3, "mean_absolute_difference_in_changes_between_members_as_percent_of_their_mean_size": 5.3}, "PBEsol against r²SCAN": {"on_each_member's_sign": {"agree": 2, "disagree": 0}, "on_each_pair's_order": {"agree": 1, "disagree": 0}, "mean_difference": -0.105, "mean_absolute_difference_as_percent_of_the_mean_size": 7.9, "mean_absolute_difference_in_changes_between_members_as_percent_of_their_mean_size": 11.8}, "RPBE against r²SCAN": {"on_each_member's_sign": {"agree": 2, "disagree": 0}, "on_each_pair's_order": {"agree": 1, "disagree": 0}, "mean_difference": 0.225, "mean_absolute_difference_as_percent_of_the_mean_size": 16.9, "mean_absolute_difference_in_changes_between_members_as_percent_of_their_mean_size": 14.5}}}]}